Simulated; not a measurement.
{"material": "Pbcn CaB₂O₄(001) on F-43m TiPtGe(110)", "family": "junctions of semiconductors and insulators", "design": {"substrate": "TiPtGe", "film": "CaB2O4", "fit": 1}, "method": "One abrupt interface between two stoichiometric slabs in vacuum, at 0 K, with the film strained to the substrate. Indices are on the axes of each space group's standard setting. Each crystal was relaxed beforehand in r²SCAN+rVV10 in VASP. The learned potential PET-MAD ranked its faces and endings, and with D3 chose the arrangement, and but for magnetic metals and some other magnets set the film's thinning and inner displacements and each slab's far face, which DFT holds as they are. r²SCAN+rVV10 in our DFT code (PAW, 480 eV, dipole correction) relaxed up to 6 Å on each side of the interface, and the same atoms of each slab alone, for up to three pairs of endings. The values are those of the pair with the highest work of separation less the cost of its two cuts, which is the potential's less what the bare slabs gain in DFT. Band edges are those of the unstrained bulk crystals in HSE06, plus any spin–orbit shift from r²SCAN in VASP, lined up by the atoms' potentials in each slab's middle, and followed to the interface along any field there.", "check_against_measurements": {"summary": "The valence offsets were compared with published measurements on 103 pairs, whatever face was measured, and the conduction offsets on 40, many of them derived from measured gaps. They were 0.91 and 0.93 eV off (root mean square). Half of the valence offsets were within 0.38 eV, but 19 missed by over 1 eV, and the worst by 3.9 eV. Sorted afterwards, those with a face that is said to be made neutral by a partly filled plane, or with a warning of a field, did no better than predicting no change, and those with a gap of over 6 eV were about 1.2 eV off. The work and the dipole are unchecked. About a fifth of the library was added after this comparison: most of its magnets, ordered alloys and semimetals, every crystal of over 24 atoms, and those with Pr, Nd or a noble gas.", "properties": {"valence offset": {"bar": "missed, with a mean error in a change of 0.92 eV, against a bar of 0.35 and 1.76 for predicting no change", "least_change_taken_as_resolved": "0.95 eV"}, "conduction offset": {"bar": "missed, with a mean error in a change of 0.70 eV, against a bar of 0.35 and 1.42 for predicting no change", "least_change_taken_as_resolved": "0.95 eV"}}}, "known_limit": "Our DFT code often warns that a k-mesh, which is shifted off Γ, lacks the crystal's symmetry. For 107 bulk crystals with that warning, the HSE06 gaps were within 0.1 eV of VASP's. Its effect on the slabs is untested.", "warnings": ["Only those faces of CaB₂O₄ that have small cells were tried, so it may have one of lower energy.", "Nothing tests how far the two crystals would react in time, or whether this interface could be grown. Other faces, endings or oxygen contents can give very different values."], "caution": "Some of these results are doubtful; see the notes after them.", "substrate": {"formula": "TiPtGe", "space_group": "F-43m", "lattice_lengths_A": [5.937, 5.937, 5.937], "face": "(110)", "cells_in_the_ending": 1, "outer_planes_before_relaxing": "TiPtGe, TiPtGe at 2.1 Å", "on_the_relaxed_bare_face": "each element's outermost atom lies at a depth of 0.0 Å for Ge, 0.1 Å for Ti and 0.2 Å for Pt", "hse06_gap_eV": 1.5, "r2scan_rvv10_gap_without_spin_orbit_coupling_eV": 1.1, "spin_orbit_coupling_included": true, "bare_ionisation_energy_eV": 4.76, "bare_electron_affinity_eV": 3.26}, "film": {"formula": "CaB2O4", "space_group": "Pbcn", "lattice_lengths_A": [11.622, 4.276, 6.104], "face": "(001)", "cells_in_the_ending": 1, "outer_planes_before_relaxing": "B₂O₂, O₂ at 0.3 Å, Ca₂ at 1.0 Å, B₂O₂ at 1.6 Å", "on_the_relaxed_bare_face": "each element's outermost atom lies at a depth of 0.0 Å for O, 0.0 Å for B and 0.7 Å for Ca", "note": "The lattice lengths are the unstrained crystal's, and the bare levels the strained film's.", "hse06_gap_eV": 7.22, "r2scan_rvv10_gap_without_spin_orbit_coupling_eV": 5.96, "spin_orbit_coupling_included": false, "bare_ionisation_energy_eV": 7.28, "bare_electron_affinity_eV": 0.06}, "fit": "1 cell of CaB₂O₄(001) on 2 of TiPtGe(110), with [010] along [1-10], in 49.8 Å² and 150 atoms; the film is strained by +2.2% and −1.8% in the plane and −0.8% along its normal", "values": {"valence_offset_eV": -3.43, "conduction_offset_eV": 2.29, "work_of_separation_J_per_m2": 0.95, "shortest_distance_across_A": 1.91, "interface_dipole_eV": -0.91, "alignment": "straddling (type I), with the lower conduction edge in TiPtGe and the higher valence edge in TiPtGe"}, "standard_errors": {}, "definitions": {"valence_offset_eV": "The film's valence edge less the substrate's.", "conduction_offset_eV": "The film's conduction edge less the substrate's.", "work_of_separation_J_per_m2": "The energy to part the interface into two relaxed slabs, with the film still strained.", "shortest_distance_across_A": "The shortest distance between an atom of the substrate and one of the film.", "interface_dipole_eV": "How far joining raises the film's levels against the substrate's, from where a common vacuum level puts them."}, "search": ["the learned potential PET-MAD, with D3's dispersion, relaxed 32 placings, and has a work of separation of 1.10 J/m² for this one", "TiPtGe ends, before relaxing and in one cell of its face, in TiPtGe, TiPtGe at 2.1 Å", "CaB₂O₄ ends, before relaxing and in one cell of its face, in B₂O₂, O₂ at 0.3 Å, Ca₂ at 1.0 Å, B₂O₂ at 1.6 Å"], "other_endings": [], "bonding": "shortest distance across 1.91 Å (O–Ti, the film's atom first); contacts within 1.17 times their covalent radii and 0.7 Å of both atoms' shortest: O–Ti 2.0 per nm² at 1.91 Å, Ca–Pt 2.0 per nm² at 3.26 Å, Ca–Ti 2.0 per nm² at 3.62 Å", "structure": {"cell_A": [[4.198, 0.0, 0.0], [0.0, 11.874, 0.0], [0.0, 0.0, 53.76]], "symbols": "Ti Pt Ge Ti Pt Ge Ti Pt Ge Ti Pt Ge Ti Pt Ge Ti Pt Ge Ti Pt Ge Ti Pt Ge Ti Pt Ge Ti Pt Ge Ti Pt Ge Ti Pt Ge Ti Pt Ge Ti Pt Ge Ti Pt Ge Ti Pt Ge Ti Pt Ge Ti Pt Ge Ti Pt Ge Ti Pt Ge Ti Pt Ge Ti Pt Ge O O B B O O Ca Ca O O B B O O O O B B O O Ca Ca O O B B O O O O B B O O Ca Ca O O B B O O O O B B O O Ca Ca O O B B O O O O B B O O Ca Ca O O B B O O O O B B O O Ca Ca O O B B O O", "substrate_atoms": 66, "positions_from_the_learned_potential_A": [[0.0, 11.85, 7.03], [2.1, 4.44, 7.1], [0.0, 2.99, 6.94], [2.1, 2.96, 9.06], [4.2, 1.47, 9.1], [2.1, 0.02, 9.1], [0.0, 0.0, 11.18], [2.1, 4.46, 11.16], [0.0, 2.97, 11.18], [2.1, 2.97, 13.26], [0.0, 1.48, 13.26], [2.1, 0.0, 13.26], [0.0, 0.0, 15.36], [2.1, 4.45, 15.36], [0.0, 2.97, 15.36], [2.1, 2.97, 17.46], [0.0, 1.48, 17.46], [2.1, 0.0, 17.46], [0.0, 0.0, 19.56], [2.1, 4.45, 19.56], [0.0, 2.97, 19.56], [2.1, 2.97, 21.66], [0.0, 1.48, 21.66], [2.1, 0.0, 21.66], [4.2, 0.03, 23.79], [2.1, 4.42, 23.77], [4.2, 2.94, 23.78], [2.1, 2.99, 25.91], [4.19, 1.45, 25.94], [2.1, 0.01, 25.86], [4.2, 11.62, 27.97], [2.1, 4.73, 27.98], [4.19, 3.42, 27.54], [0.0, 5.91, 7.03], [2.1, 10.37, 7.1], [0.0, 8.92, 6.94], [2.1, 8.89, 9.06], [4.2, 7.41, 9.1], [2.1, 5.96, 9.1], [0.0, 5.94, 11.18], [2.1, 10.4, 11.16], [0.0, 8.91, 11.18], [2.1, 8.91, 13.26], [0.0, 7.42, 13.26], [2.1, 5.94, 13.26], [0.0, 5.94, 15.36], [2.1, 10.39, 15.36], [0.0, 8.91, 15.36], [2.1, 8.91, 17.46], [0.0, 7.42, 17.46], [2.1, 5.94, 17.46], [0.0, 5.94, 19.56], [2.1, 10.39, 19.56], [0.0, 8.91, 19.56], [2.1, 8.91, 21.66], [0.0, 7.42, 21.66], [2.1, 5.94, 21.66], [0.0, 5.91, 23.7], [2.1, 10.43, 23.76], [4.2, 8.95, 23.69], [2.1, 8.87, 25.78], [4.2, 7.42, 25.72], [2.1, 5.96, 25.81], [0.0, 6.21, 27.88], [2.09, 10.26, 27.81], [4.19, 8.82, 28.03], [4.08, 6.09, 46.81], [1.98, 10.01, 46.82], [0.29, 7.35, 46.82], [2.38, 8.75, 46.82], [3.77, 8.54, 46.78], [1.67, 7.56, 46.79], [4.17, 10.91, 46.07], [2.07, 5.19, 46.07], [1.53, 2.62, 45.79], [3.63, 1.6, 45.79], [2.27, 1.46, 45.54], [0.17, 2.76, 45.54], [1.82, 0.28, 45.14], [3.92, 3.94, 45.13], [4.12, 9.97, 44.0], [2.02, 6.13, 44.0], [3.7, 8.73, 43.81], [1.6, 7.37, 43.81], [0.22, 7.56, 43.69], [2.32, 8.54, 43.69], [1.88, 11.05, 43.09], [3.98, 5.05, 43.09], [2.32, 1.61, 42.42], [0.22, 2.61, 42.41], [1.59, 2.79, 42.31], [3.69, 1.44, 42.31], [2.03, 4.03, 42.15], [4.12, 0.19, 42.15], [3.97, 6.13, 41.0], [1.87, 9.97, 41.01], [0.2, 7.37, 40.81], [2.3, 8.73, 40.81], [3.67, 8.54, 40.68], [1.57, 7.55, 40.69], [4.12, 11.02, 40.07], [2.02, 5.08, 40.06], [1.57, 2.6, 39.44], [3.67, 1.62, 39.44], [2.3, 1.43, 39.32], [0.2, 2.79, 39.31], [1.87, 0.19, 39.13], [3.97, 4.03, 39.12], [4.12, 9.97, 37.98], [2.03, 6.13, 37.98], [3.7, 8.73, 37.79], [1.6, 7.37, 37.78], [0.22, 7.55, 37.66], [2.32, 8.54, 37.66], [1.87, 11.02, 37.04], [3.97, 5.08, 37.03], [2.32, 1.62, 36.42], [0.22, 2.61, 36.41], [1.6, 2.79, 36.29], [3.7, 1.43, 36.29], [2.03, 4.03, 36.1], [4.12, 0.19, 36.1], [3.97, 6.16, 34.93], [1.88, 10.02, 34.89], [0.2, 7.41, 34.76], [2.3, 8.77, 34.74], [3.68, 8.58, 34.6], [1.58, 7.59, 34.67], [4.11, 11.02, 34.02], [1.99, 5.12, 34.1], [1.52, 2.58, 33.41], [3.61, 1.59, 33.4], [2.24, 1.41, 33.24], [0.14, 2.77, 33.32], [1.81, 0.19, 32.94], [3.92, 4.02, 33.17], [4.07, 10.03, 31.76], [2.0, 6.19, 32.0], [3.66, 8.77, 31.64], [1.56, 7.42, 31.74], [0.19, 7.59, 31.59], [2.28, 8.59, 31.57], [1.86, 10.93, 30.93], [4.01, 5.08, 31.18], [2.37, 1.62, 30.37], [0.27, 2.61, 30.6], [1.64, 2.81, 30.44], [3.73, 1.53, 30.23], [2.07, 4.05, 30.41], [0.04, 0.36, 29.78]], "relaxed_positions_A": [[0.0, 11.85, 7.03], [2.1, 4.44, 7.1], [0.0, 2.99, 6.94], [2.1, 2.96, 9.06], [4.2, 1.47, 9.1], [2.1, 0.02, 9.1], [0.0, 0.0, 11.18], [2.1, 4.46, 11.16], [0.0, 2.97, 11.18], [2.1, 2.97, 13.26], [0.0, 1.48, 13.26], [2.1, 0.0, 13.26], [0.0, 0.0, 15.36], [2.1, 4.45, 15.36], [0.0, 2.97, 15.36], [2.1, 2.97, 17.46], [0.0, 1.48, 17.46], [2.1, 0.0, 17.46], [0.0, 0.0, 19.56], [2.1, 4.45, 19.56], [0.0, 2.97, 19.56], [2.1, 2.97, 21.66], [0.0, 1.48, 21.66], [2.1, 0.0, 21.66], [4.2, 0.03, 23.8], [2.1, 4.43, 23.76], [4.2, 2.95, 23.79], [2.1, 2.96, 25.91], [4.2, 1.48, 25.97], [2.1, 0.02, 25.88], [4.19, 11.61, 27.97], [2.1, 4.67, 27.86], [4.2, 3.35, 27.72], [0.0, 5.91, 7.03], [2.1, 10.37, 7.1], [0.0, 8.92, 6.94], [2.1, 8.89, 9.06], [4.2, 7.41, 9.1], [2.1, 5.96, 9.1], [0.0, 5.94, 11.18], [2.1, 10.4, 11.16], [0.0, 8.91, 11.18], [2.1, 8.91, 13.26], [0.0, 7.42, 13.26], [2.1, 5.94, 13.26], [0.0, 5.94, 15.36], [2.1, 10.39, 15.36], [0.0, 8.91, 15.36], [2.1, 8.91, 17.46], [0.0, 7.42, 17.46], [2.1, 5.94, 17.46], [0.0, 5.94, 19.56], [2.1, 10.39, 19.56], [0.0, 8.91, 19.56], [2.1, 8.91, 21.66], [0.0, 7.42, 21.66], [2.1, 5.94, 21.66], [-0.0, 5.91, 23.72], [2.1, 10.43, 23.75], [4.2, 8.95, 23.71], [2.1, 8.89, 25.8], [4.2, 7.44, 25.74], [2.1, 6.0, 25.77], [0.0, 6.17, 27.86], [2.09, 10.28, 27.82], [4.19, 8.78, 28.12], [4.08, 6.03, 46.91], [1.98, 9.94, 46.92], [0.29, 7.28, 46.92], [2.39, 8.68, 46.92], [3.77, 8.47, 46.88], [1.67, 7.49, 46.89], [4.17, 10.85, 46.17], [2.07, 5.12, 46.17], [1.53, 2.56, 45.89], [3.63, 1.54, 45.89], [2.27, 1.4, 45.64], [0.17, 2.7, 45.64], [1.82, 0.22, 45.24], [3.92, 3.88, 45.23], [4.12, 9.91, 44.1], [2.02, 6.06, 44.1], [3.7, 8.66, 43.91], [1.6, 7.31, 43.91], [0.22, 7.49, 43.79], [2.32, 8.48, 43.79], [1.88, 10.98, 43.19], [3.98, 4.98, 43.19], [2.32, 1.55, 42.52], [0.22, 2.54, 42.51], [1.59, 2.72, 42.41], [3.69, 1.37, 42.41], [2.03, 3.97, 42.25], [4.13, 0.13, 42.25], [3.97, 6.06, 41.1], [1.87, 9.9, 41.1], [0.2, 7.3, 40.91], [2.3, 8.66, 40.91], [3.67, 8.48, 40.78], [1.57, 7.49, 40.79], [4.12, 10.95, 40.17], [2.02, 5.02, 40.16], [1.57, 2.54, 39.54], [3.67, 1.55, 39.54], [2.3, 1.37, 39.42], [0.2, 2.73, 39.41], [1.87, 0.13, 39.23], [3.97, 3.97, 39.22], [4.12, 9.91, 38.08], [2.03, 6.07, 38.08], [3.7, 8.66, 37.89], [1.6, 7.31, 37.88], [0.22, 7.49, 37.76], [2.32, 8.48, 37.76], [1.87, 10.95, 37.14], [3.97, 5.02, 37.13], [2.32, 1.55, 36.52], [0.22, 2.54, 36.51], [1.6, 2.73, 36.39], [3.7, 1.37, 36.39], [2.03, 3.97, 36.2], [4.13, 0.13, 36.2], [3.94, 6.09, 35.07], [1.86, 9.94, 35.03], [0.18, 7.33, 34.88], [2.29, 8.69, 34.87], [3.66, 8.51, 34.7], [1.56, 7.52, 34.81], [4.11, 10.95, 34.1], [1.99, 5.02, 34.15], [1.53, 2.47, 33.62], [3.63, 1.5, 33.54], [2.26, 1.31, 33.39], [0.16, 2.68, 33.48], [1.83, 0.09, 33.08], [3.96, 3.94, 33.34], [4.09, 10.0, 31.88], [2.03, 6.18, 32.14], [3.68, 8.73, 31.75], [1.58, 7.38, 31.85], [0.2, 7.55, 31.71], [2.3, 8.56, 31.67], [1.86, 10.88, 31.01], [4.01, 4.96, 31.27], [2.33, 1.47, 30.51], [0.23, 2.45, 30.76], [1.61, 2.66, 30.7], [3.69, 1.4, 30.32], [2.04, 3.88, 30.9], [-0.02, 0.24, 29.81]], "largest_force_eV_per_A": 0.135}, "notes_on_the_results": {"warnings": ["Alone, the slab of TiPtGe has states deep in its gap, as a face that isn't fully reconstructed does. Its bare levels, the dipole and the work may therefore be far from a real surface's, and so may the line-up where the crystals hardly bond.", "The joined cell has next to no gap in r²SCAN, so the offsets depend on how the states there are filled."]}, "run_times": ["structure search with the learned potential PET-MAD and D3 (150 atoms): 677 s on 16 vCPUs (AMD EPYC).", "r²SCAN+rVV10 potentials and edges of a bulk crystal in our DFT code, 2 runs (3 to 28 atoms): 5 to 9 s each on 16 vCPUs (AMD EPYC).", "HSE06 band edges of a bulk crystal in our DFT code (3 atoms): 8 s on 16 vCPUs (AMD EPYC).", "HSE06 band edges of a bulk crystal in our DFT code (28 atoms): 10 s on 60 vCPUs (AMD EPYC).", "r²SCAN+rVV10 relaxation of a slab in our DFT code, 3 runs (66 to 150 atoms): 69 to 936 s each on 16 vCPUs (AMD EPYC, Intel Xeon).", "r²SCAN+rVV10 single point of a slab in our DFT code, 3 runs (66 to 150 atoms): 54 to 302 s each on 16 vCPUs (Intel Xeon)."]}